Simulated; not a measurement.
{"series": "Ordered monolayers: R = 11-hydroxyundecyl; bare monoclinic WO₃(001); 3.69 molecules per nm²", "what_changes": "the head", "about": "These values are gathered from the members' own records, and the series may have further members that aren't given here. A pair of members is compared in the methods that have both. The methods disagree on it if two put it in opposite orders, each by more than any stated margin, and it's otherwise too close to tell if one is within that margin. Signs are counted likewise. A percentage is null where the mean size is within the margin. Agreement between methods doesn't show that they're right.", "quantities": [{"quantity": "the energy of the equation, per molecule, in eV", "methods_and_checks": ["Plane-wave PAW DFT in VASP 6.6.1, at 0 K with no vibrations. rev-vdW-DF2 relaxed the structures, and r²SCAN+rVV10, optB88-vdW and BEEF-vdW are single points on those. These calculations missed our marks against measured monolayers, as their changes of work function are off by 69 to 87%, mostly too negative, and their energies are unchecked. A second, harder search of 55 random layers found a packing over 0.1 eV lower for 3 of them, by up to 0.3 eV (16%). It moved their changes of work function, which depend strongly on the packing, by about 0.14 eV (12%) on average, and by up to 1.6 eV."], "members": [{"member": "R–COOH → RCOO* + H*", "note": "Protons moved as it relaxed. In each cell the molecules have given none to the face, where by the equation they give 2. The values are of the relaxed structure.", "rev-vdW-DF2": -2.22, "r²SCAN+rVV10": -2.32, "optB88-vdW": -2.73, "BEEF-vdW": -1.68}, {"member": "R–PO(OH)₂ → RPO₃H* + H*", "note": "Protons moved as it relaxed. In each cell the molecules have given none to the face, where by the equation they give 2. The values are of the relaxed structure.", "rev-vdW-DF2": -2.79, "r²SCAN+rVV10": -2.95, "optB88-vdW": -3.33, "BEEF-vdW": -2.0}, {"member": "R–SH → RS* + H*", "note": "Protons moved as it relaxed. In each cell the molecules have given none to the face, where by the equation they give 2. The values are of the relaxed structure.", "rev-vdW-DF2": -1.92, "r²SCAN+rVV10": -1.99, "optB88-vdW": -2.39, "BEEF-vdW": -1.35}], "agreement": {"margin": 0.1, "all methods": {"on_each_member's_sign": {"agree": 3, "disagree": 0}, "on_each_pair's_order": {"agree": 3, "disagree": 0}}, "r²SCAN+rVV10 against rev-vdW-DF2": {"on_each_member's_sign": {"agree": 3, "disagree": 0}, "on_each_pair's_order": {"agree": 3, "disagree": 0}, "mean_difference": -0.11, "mean_absolute_difference_as_percent_of_the_mean_size": 4.8, "mean_absolute_difference_in_changes_between_members_as_percent_of_their_mean_size": 10.3}, "optB88-vdW against rev-vdW-DF2": {"on_each_member's_sign": {"agree": 3, "disagree": 0}, "on_each_pair's_order": {"agree": 3, "disagree": 0}, "mean_difference": -0.507, "mean_absolute_difference_as_percent_of_the_mean_size": 21.9, "mean_absolute_difference_in_changes_between_members_as_percent_of_their_mean_size": 8.0}, "BEEF-vdW against rev-vdW-DF2": {"on_each_member's_sign": {"agree": 3, "disagree": 0}, "on_each_pair's_order": {"agree": 3, "disagree": 0}, "mean_difference": 0.633, "mean_absolute_difference_as_percent_of_the_mean_size": 27.4, "mean_absolute_difference_in_changes_between_members_as_percent_of_their_mean_size": 28.7}}}, {"quantity": "the change of work function, in eV", "methods_and_checks": ["Plane-wave PAW DFT in VASP 6.6.1, at 0 K with no vibrations. rev-vdW-DF2 relaxed the structures, and r²SCAN+rVV10, optB88-vdW and BEEF-vdW are single points on those. These calculations missed our marks against measured monolayers, as their changes of work function are off by 69 to 87%, mostly too negative, and their energies are unchecked. A second, harder search of 55 random layers found a packing over 0.1 eV lower for 3 of them, by up to 0.3 eV (16%). It moved their changes of work function, which depend strongly on the packing, by about 0.14 eV (12%) on average, and by up to 1.6 eV."], "members": [{"member": "R–COOH → RCOO* + H*", "note": "Protons moved as it relaxed. In each cell the molecules have given none to the face, where by the equation they give 2. The values are of the relaxed structure.", "rev-vdW-DF2": -1.72, "r²SCAN+rVV10": -1.77, "optB88-vdW": -1.72, "BEEF-vdW": -1.7}, {"member": "R–PO(OH)₂ → RPO₃H* + H*", "note": "Protons moved as it relaxed. In each cell the molecules have given none to the face, where by the equation they give 2. The values are of the relaxed structure.", "rev-vdW-DF2": -1.78, "r²SCAN+rVV10": -1.8, "optB88-vdW": -1.79, "BEEF-vdW": -1.77}, {"member": "R–SH → RS* + H*", "note": "Protons moved as it relaxed. In each cell the molecules have given none to the face, where by the equation they give 2. The values are of the relaxed structure.", "rev-vdW-DF2": -1.39, "r²SCAN+rVV10": -1.42, "optB88-vdW": -1.39, "BEEF-vdW": -1.37}], "agreement": {"margin": 0.3, "all methods": {"on_each_member's_sign": {"agree": 3, "disagree": 0}, "on_each_pair's_order": {"agree": 2, "disagree": 0, "too_close_to_tell": 1}}, "r²SCAN+rVV10 against rev-vdW-DF2": {"on_each_member's_sign": {"agree": 3, "disagree": 0}, "on_each_pair's_order": {"agree": 2, "disagree": 0, "too_close_to_tell": 1}, "mean_difference": -0.0333, "mean_absolute_difference_as_percent_of_the_mean_size": 2.0, "mean_absolute_difference_in_changes_between_members_as_percent_of_their_mean_size": null}, "optB88-vdW against rev-vdW-DF2": {"on_each_member's_sign": {"agree": 3, "disagree": 0}, "on_each_pair's_order": {"agree": 2, "disagree": 0, "too_close_to_tell": 1}, "mean_difference": -0.00333, "mean_absolute_difference_as_percent_of_the_mean_size": 0.2, "mean_absolute_difference_in_changes_between_members_as_percent_of_their_mean_size": null}, "BEEF-vdW against rev-vdW-DF2": {"on_each_member's_sign": {"agree": 3, "disagree": 0}, "on_each_pair's_order": {"agree": 2, "disagree": 0, "too_close_to_tell": 1}, "mean_difference": 0.0167, "mean_absolute_difference_as_percent_of_the_mean_size": 1.0, "mean_absolute_difference_in_changes_between_members_as_percent_of_their_mean_size": null}}}]}